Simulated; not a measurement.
{"formula": "CaP3", "space_group": "C2/m", "property": "Bader charges", "method": {"name": "r²SCAN, with Bader's analysis of the density", "program": "our DFT code", "known_error": "In our tests on over 100 crystals, our DFT code's and VASP's mean charges of an element differed by 0.01 e in the median, and by about 0.3 e at most, in perchlorates, where our DFT code's match a calculation with all the electrons."}, "notes": ["Sites are numbered by element in the order of the structure's list, and are given only where an element's atoms differ by 0.05 e or more.", "A Bader charge is not an oxidation state: in a salt it's usually smaller, and in an alloy it also counts how the atoms share the space.", "Our own script averages the atoms' charges, and gives any maximum of the density on a bond between two like atoms of a non-metal or metalloid to those atoms.", "Electrons between the atoms, as in an electride, count as an atom's unless the density has a maximum there."], "caution": "The crystal's structure or ground state is in some doubt; see the notes after the results.", "structure": {"cell": {"a": 8.655, "b": 7.243, "c": 5.62, "beta": 112.94}, "sites": [["Ca", "4i", 0.1629, 0, 0.3602], ["P", "4i", 0.4961, 0, 0.1977], ["P", "8j", 0.1413, 0.2452, 0.8107]], "relaxed_in": "r²SCAN", "starting_structure": "a guess, made by putting other elements into another crystal's structure, and relaxing or resizing it with learned potentials"}, "values": {"mean_charges_e": {"Ca": 1.46, "P": -0.49}, "charges_of_unlike_sites_e": {"P1": -0.2, "P2": -0.63}, "mean_basin_volumes_Å3": {"Ca": 13.9, "P": 22.4}}, "ground_state": {"method": "r²SCAN", "program": "our DFT code", "energy_above_hull_meV_per_atom": 0, "magnetic_order": "none"}, "notes_on_the_results": {"notes": ["The remaining notes are on the crystal's structure and ground state.", "The ground state's bands, in r²SCAN, touch or overlap only slightly, and that functional can close a real gap."]}, "run_times": {"this_property": ["Our DFT code, r²SCAN single point with Bader charges (8 atoms, 245 k-points): 12 s on 4 vCPUs (AMD EPYC)."]}}